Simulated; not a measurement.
{"formula": "LaPt2Al4Si", "space_group": "P4/nmm", "property": "orbital make-up of the electronic states", "method": {"name": "r²SCAN, with Löwdin's projections of the states", "program": "our DFT code", "known_error": "In our tests on 61 crystals, our DFT code and VASP agreed within 0.05 eV on a centre and 1 point on a share nine times in ten, but another choice of orbitals often changes a share by 10 to 60% of itself, and typically moves a centre by 0.1 eV, or by 0.3 for an early metal's d and 0.7 for a metal's p."}, "notes": ["Our DFT code projects the states on free atoms' orbitals, made orthogonal by Löwdin's method, and our own script averages over energy, so counts and shares are approximate.", "A shell's centre is the mean energy of the middle 80% of its filled states, over all its element's atoms, and its marks are the means around their 10% and 90% points. Its count includes its share of the bonds, so a formally empty shell has one too.", "Energies are from the Fermi level, and states are counted down to −12 eV, or −17 for La 5d, Al 3p and Si 3p. A shell may have gaps between its marks, so its centre is a mean and needn't be a level. Weight in a distant band can pull a mark far out, and the centre too.", "Densities of states are of both spins, and are converged to about 5%, except beside narrow peaks and in dips. Those at the Fermi level are averaged over about 0.1 eV, so beside a steep edge they take in its tail.", "The rest of the states lies in shells that aren't named, such as most elements' outer s, or in no orbital, as between the atoms. Most metals' empty p shells aren't projected on, so their neighbours' counts and shares take in part of that weight.", "The d shell of La is wide enough to take in part of the neighbours' states, so its weight in the filled states and at the Fermi level can be too high.", "The f shell of La is empty in the free atom, so its count is mixed in from other states, and its weight in the filled states and at the Fermi level depends much on the projection.", "These states are calculated without spin–orbit coupling, which would split Pt 5d."], "values": {"filled_shells": {"La 5d": {"electrons_per_atom": 2.2, "centre_eV": -2.74, "lower_mark_eV": -7.1, "upper_mark_eV": -0.4}, "La 4f": {"electrons_per_atom": 0.2, "centre_eV": -1.97, "lower_mark_eV": -5.0, "upper_mark_eV": -0.2}, "Pt 5d": {"electrons_per_atom": 9.0, "centre_eV": -4.25, "lower_mark_eV": -5.8, "upper_mark_eV": -2.5}, "Al 3p": {"electrons_per_atom": 2.1, "centre_eV": -3.77, "lower_mark_eV": -8.1, "upper_mark_eV": -0.6}, "Si 3p": {"electrons_per_atom": 3.0, "centre_eV": -3.05, "lower_mark_eV": -6.3, "upper_mark_eV": -0.8}}, "states_at_the_fermi_level_per_eV_per_atom": 0.38, "mean_states_per_eV_per_atom_in_ranges_from_the_fermi_level": {"−1.5 to 0 eV": 0.43, "−0.3 to 0 eV": 0.39, "0 to 0.3 eV": 0.34, "0 to 1.5 eV": 0.23}, "shares_at_the_fermi_level_percent": {"Al 3p": 43, "La 5d": 19, "Pt 5d": 11, "Si 3p": 10, "La 4f": 3, "the rest": 14}, "states_at_the_fermi_level_per_eV_per_atom_of_its_element": {"La 5d": 0.58, "La 4f": 0.097, "Pt 5d": 0.16, "Al 3p": 0.32, "Si 3p": 0.3}}, "structure": {"origin_choice": 2, "cell": {"a": 5.99, "c": 8.272}, "sites": [["La", "2a", 0.75, 0.25, 0], ["Pt", "2b", 0.75, 0.25, 0.5], ["Pt", "2c", 0.25, 0.25, 0.1461], ["Al", "8j", 0.0078, 0.0078, 0.3287], ["Si", "2c", 0.25, 0.25, 0.8548]], "relaxed_in": "r²SCAN", "starting_structure": "a guess, made by putting other elements into another crystal's structure, and relaxing or resizing it with learned potentials"}, "ground_state": {"method": "r²SCAN", "program": "our DFT code", "energy_above_hull_meV_per_atom": 0, "magnetic_order": "none"}, "notes_on_the_results": {"notes": ["Within 1.5 eV of the Fermi level the density of states, per eV and atom and averaged over about 0.1 eV, is highest (0.55) at −1.45 eV. Within 1.5 eV of the Fermi level it is lowest (0.13) at +1.30 eV."]}, "run_times": {"this_property": ["Our DFT code, r²SCAN single point with density of states (16 atoms, 180 k-points, 968-point k-mesh for the density of states): 28 s on 16 vCPUs (AMD EPYC)."]}}